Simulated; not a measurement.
{"series": "Core-level shifts of the host's atoms around a guest on a site of Cu next to a vacancy of Cu in cuprite Cu₂O", "what_changes": "the guest and the charge, and with them at times the shape or the kind of site", "about": "These values are gathered from the members' own records, and the series may have further members that aren't given here. A pair of members is compared in the methods that have both. The methods disagree on it if two put it in opposite orders, each by more than any stated margin, and it's otherwise too close to tell if one is within that margin. Signs are counted likewise. A percentage is null where the mean size is within the margin. Agreement between methods doesn't show that they're right.", "quantities": [{"quantity": "the O 1s shift of any O that is bonded to H, or else of the defect's own O, or else of the one whose bonds it changes most, or if our count of bonds finds none, of the one within 5.5 Å that has the largest initial-state shift, against its own site in the perfect crystal (or, if it's on none, the mean of the sites), in eV", "methods_and_checks": ["Each is a ΔSCF shift in VASP, with a whole core hole, on r²SCAN's structure in a cell of 120 sites, and is positive for a higher binding energy. A small v is a vacancy. This method missed its lab check: r²SCAN's shifts of hosts' atoms were a mean 56% off those measured for the same bonds at surfaces, at interfaces and in films, mostly too large at charged defects and too small at neutral ones, and its shifts of guests were 89% off. That of Si–H in silicon had the wrong sign, and no metal's line was checked."], "members": [{"member": "Mg_Cu–v_Cu(0)", "note": "The O is on or near a site of its own, 1.6 Å from the nearest part of the defect, and has 3 Cu at 1.86 Å and 1 Mg at 2.00 Å.", "r²SCAN": -0.39, "HSE06": -0.39, "PBEsol": -0.42}, {"member": "Na_Cu–v_Cu(-1)", "note": "The O is on or near a site of its own, 1.7 Å from the nearest part of the defect, and has 3 Cu at 1.82 to 1.83 Å and 1 Na at 2.26 Å.", "r²SCAN": -1.41, "HSE06": -1.51, "PBEsol": -1.39}, {"member": "Zn_Cu–v_Cu(0)", "note": "The O is on or near a site of its own, 1.6 Å from the nearest part of the defect, and has 3 Cu at 1.86 to 1.87 Å and 1 Zn at 2.02 Å.", "r²SCAN": -0.32, "HSE06": -0.32, "PBEsol": -0.34}], "agreement": {"margin": 0.1, "all methods": {"on_each_member's_sign": {"agree": 3, "disagree": 0}, "on_each_pair's_order": {"agree": 2, "disagree": 0, "too_close_to_tell": 1}}, "HSE06 against r²SCAN": {"on_each_member's_sign": {"agree": 3, "disagree": 0}, "on_each_pair's_order": {"agree": 2, "disagree": 0, "too_close_to_tell": 1}, "mean_difference": -0.0333, "mean_absolute_difference_as_percent_of_the_mean_size": 4.7, "mean_absolute_difference_in_changes_between_members_as_percent_of_their_mean_size": 9.2}, "PBEsol against r²SCAN": {"on_each_member's_sign": {"agree": 3, "disagree": 0}, "on_each_pair's_order": {"agree": 2, "disagree": 0, "too_close_to_tell": 1}, "mean_difference": -0.01, "mean_absolute_difference_as_percent_of_the_mean_size": 3.3, "mean_absolute_difference_in_changes_between_members_as_percent_of_their_mean_size": 4.6}}}, {"quantity": "the Cu 2p shift of the defect's own Cu, or else of the one whose bonds it changes most, or if our count of bonds finds none, of the one within 5.5 Å that has the largest initial-state shift, against its own site in the perfect crystal (or, if it's on none, the mean of the sites), in eV", "methods_and_checks": ["Each is a ΔSCF shift in VASP, with a whole core hole, on r²SCAN's structure in a cell of 120 sites, and is positive for a higher binding energy. A small v is a vacancy. This method missed its lab check: r²SCAN's shifts of hosts' atoms were a mean 56% off those measured for the same bonds at surfaces, at interfaces and in films, mostly too large at charged defects and too small at neutral ones, and its shifts of guests were 89% off. That of Si–H in silicon had the wrong sign, and no metal's line was checked."], "members": [{"member": "Na_Cu–v_Cu(-1)", "note": "The Cu is on or near a site of its own, 2.9 Å from the nearest part of the defect, and has 2 O at 1.83 to 1.86 Å. It was chosen for its initial-state shift.", "r²SCAN": -0.55, "HSE06": -0.6, "PBEsol": -0.53}, {"member": "Zn_Cu–v_Cu(0)", "note": "The Cu is on or near a site of its own, 2.7 Å from the nearest part of the defect, and has 2 O at 1.85 to 1.86 Å. It was chosen for its initial-state shift.", "r²SCAN": 0.15, "HSE06": 0.16, "PBEsol": 0.15}], "agreement": {"margin": 0.1, "all methods": {"on_each_member's_sign": {"agree": 2, "disagree": 0}, "on_each_pair's_order": {"agree": 1, "disagree": 0}}, "HSE06 against r²SCAN": {"on_each_member's_sign": {"agree": 2, "disagree": 0}, "on_each_pair's_order": {"agree": 1, "disagree": 0}, "mean_difference": -0.02, "mean_absolute_difference_as_percent_of_the_mean_size": 8.6, "mean_absolute_difference_in_changes_between_members_as_percent_of_their_mean_size": 8.6}, "PBEsol against r²SCAN": {"on_each_member's_sign": {"agree": 2, "disagree": 0}, "on_each_pair's_order": {"agree": 1, "disagree": 0}, "mean_difference": 0.01, "mean_absolute_difference_as_percent_of_the_mean_size": 2.9, "mean_absolute_difference_in_changes_between_members_as_percent_of_their_mean_size": 2.9}}}]}